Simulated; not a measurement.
{"material": "Fd-3m MgCu₂(110) on I-42d AgAlTe₂(101)", "family": "metals on semiconductors and insulators", "design": {"substrate": "AgAlTe2", "film": "MgCu2", "fit": 1}, "method": "One abrupt interface between two stoichiometric slabs in vacuum, at 0 K, with the film strained to the substrate. Indices are on the axes of each space group's standard setting. Each crystal was relaxed beforehand in r²SCAN+rVV10 in VASP. The learned potential PET-MAD ranked its faces and endings, and with D3 chose the arrangement, and but for magnetic metals and some other magnets set the film's thinning and inner displacements and each slab's far face, which DFT holds as they are. r²SCAN+rVV10 in our DFT code (PAW, 480 eV, dipole correction) relaxed up to 6 Å on each side of the interface, and the same atoms of each slab alone, for up to three pairs of endings. The values are those of the pair with the highest work of separation less the cost of its two cuts, which is the potential's less what the bare slabs gain in DFT. Band edges are those of the unstrained bulk crystals in HSE06, plus any spin–orbit shift from r²SCAN in VASP, lined up by the atoms' potentials in each slab's middle, and followed to the interface along any field there.", "check_against_measurements": {"summary": "The barriers were compared with published measurements on 249 pairs, whatever face was measured and with a pair's two barriers related by its measured gap, and were 0.45 eV off for electrons and 0.53 for holes (root mean square), with the largest misses on wide gaps. Their differences between two substrates under one metal beat predicting none, though for electrons only narrowly without the gaps of over 5 eV, but those between two metals on one substrate didn't: they were 0.44 eV off against 0.38, though 70% of those measured at 0.2 eV or more had the right sign. The works were compared with those of 62 pairs, mostly from liquid drops on ceramics or glass and then raised by 28% (the median by which the solid metals' calculated surface energies exceed their liquids' measured surface tensions), and were 0.76 J/m² too high on average, most of all on nitrides, SiC and diamond, and their differences were worse than predicting none (1.04 against 0.54 J/m²). The dipole is unchecked. Where two metals' barriers were calculated to differ by 0.65 eV or more, the measured difference was typically a third of that, so a ranking of metals is the calculation's, and may not hold in real contacts. The 25 electron barriers that were calculated at 0.6 eV or less, with 1.5 eV or more for holes, were 0.5 eV too low on average. About a fifth of the library was added after this comparison: most of its magnets, ordered alloys and semimetals, every crystal of over 24 atoms, and those with Pr, Nd or a noble gas. Eleven electron barriers with those metals, seven of them Cr's, were then 0.77 eV off, or 0.43 without Cr on BN, which was 2.2 eV too low. Three more were stopped unfinished.", "properties": {"electron barrier": {"bar": "missed, with an error in a change of substrate of 0.63 eV, against a bar of 0.40 and 1.31 for predicting no change", "least_change_taken_as_resolved": "0.65 eV"}, "hole barrier": {"bar": "missed, with an error in a change of substrate of 0.80 eV, against a bar of 0.40 and 1.71 for predicting no change", "least_change_taken_as_resolved": "0.8 eV"}}, "failed": {"a barrier's change between two metals on one substrate": "an error of 0.44 eV, against a bar of 0.40 and 0.38 for predicting no change", "work of separation": "an error in a change of 1.04 J/m², against a bar of 0.45 and 0.54 for predicting no change"}}, "known_limit": "Against measurements of liquid metals on crystals with a gap, this method's works of separation did worse than predicting no change. They are those of ideal, clean faces, and can be many times the measured ones, above all on diamond, SiC and nitrides. Our DFT code often warns that a k-mesh, which is shifted off Γ, lacks the crystal's symmetry. For 107 bulk crystals with that warning, the HSE06 gaps were within 0.1 eV of VASP's. Its effect on the slabs is untested.", "warnings": ["Nothing tests how far the two crystals would react in time, or whether this interface could be grown. Other faces, endings or oxygen contents can give very different values."], "caution": "Some of these results are doubtful; see the notes after them.", "substrate": {"formula": "AgAlTe2", "space_group": "I-42d", "lattice_lengths_A": [6.338, 6.338, 12.03], "face": "(101)", "cells_in_the_ending": 1, "outer_planes_before_relaxing": "Ag, Te at 0.7 Å, Ag at 1.4 Å, Te at 2.2 Å", "on_the_relaxed_bare_face": "each element's outermost atom lies at a depth of 0.0 Å for Te, 0.7 Å for Ag and 2.3 Å for Al", "hse06_gap_eV": 1.96, "r2scan_rvv10_gap_without_spin_orbit_coupling_eV": 1.71, "spin_orbit_coupling_included": true, "bare_ionisation_energy_eV": 5.44, "bare_electron_affinity_eV": 3.47}, "film": {"formula": "MgCu2", "space_group": "Fd-3m", "lattice_lengths_A": [6.94, 6.94, 6.94], "face": "(110)", "cells_in_the_ending": 1, "outer_planes_before_relaxing": "Cu₂, Mg₂Cu₂ at 1.2 Å, Cu₂ at 2.5 Å", "on_the_relaxed_bare_face": "each element's outermost atom lies at a depth of 0.0 Å for Cu and 1.1 Å for Mg", "note": "The lattice lengths are the unstrained crystal's, and the bare levels the strained film's.", "bare_work_function_eV": 4.1}, "fit": "4 cells of MgCu₂(110) on 3 of AgAlTe₂(101), with [1-11] along [1-3-1], in 129.3 Å² and 216 atoms; the film is strained by −2.0% and −3.1% in the plane and +2.2% along its normal", "values": {"electron_barrier_eV": 0.86, "hole_barrier_eV": 1.11, "work_of_separation_J_per_m2": 1.58, "shortest_distance_across_A": 2.51, "interface_dipole_eV": -0.23}, "standard_errors": {}, "definitions": {"electron_barrier_eV": "The substrate's conduction edge less the Fermi level.", "hole_barrier_eV": "The Fermi level less the substrate's valence edge.", "work_of_separation_J_per_m2": "The energy to part the interface into two relaxed slabs, with the film still strained.", "shortest_distance_across_A": "The shortest distance between an atom of the substrate and one of the film.", "interface_dipole_eV": "How far joining raises the film's levels against the substrate's, from where a common vacuum level puts them."}, "search": ["the learned potential PET-MAD, with D3's dispersion, relaxed 64 placings of 6 pairs of endings, and has a work of separation of 1.78 J/m² for this one", "AgAlTe₂ ends, before relaxing and in one cell of its face, in Ag, Te at 0.7 Å, Ag at 1.4 Å, Te at 2.2 Å", "MgCu₂ ends, before relaxing and in one cell of its face, in Cu₂, Mg₂Cu₂ at 1.2 Å, Cu₂ at 2.5 Å"], "other_endings": ["in the same DFT with AgAlTe₂ ending in Te, Al at 0.6 Å, Te at 1.3 Å, Al at 2.0 Å, which ranks 0.13 J/m² behind: electron barrier 1.01 eV, hole barrier 0.95 eV, dipole −0.49 eV and work of separation 1.45 J/m², with a bare ionisation energy of 5.55 eV for AgAlTe₂ and Cu–Al nearest across (its joined cell's furthest atom, of Al, moved 1.49 Å; less sure, for a rearranged joined cell and the start of a reaction or of mixing)", "in the same DFT with MgCu₂ ending in Cu, Mg₂Cu₂ at 1.2 Å, Cu₂ at 2.5 Å (the cut goes through a plane of Cu₂, and leaves it partly filled, with Cu), which ranks 0.28 J/m² behind: electron barrier 0.96 eV, hole barrier 1.00 eV, dipole −0.39 eV and work of separation 1.29 J/m², with a bare work function of 4.04 eV for MgCu₂ and Cu–Te nearest across (its joined cell's furthest atom, of Ag, moved 2.48 Å; less sure, for a rearranged joined cell and a rearranged bare slab)"], "bonding": "shortest distance across 2.51 Å (Cu–Te, the film's atom first); contacts within 1.17 times their covalent radii and 0.7 Å of both atoms' shortest: Cu–Te 7.0 per nm² at 2.51–2.96 Å, Cu–Ag 23.2 per nm² at 2.60–2.95 Å, Mg–Ag 4.6 per nm² at 2.77–2.98 Å, Mg–Te 2.3 per nm² at 2.86–3.13 Å", "structure": {"cell_A": [[9.507, 6.799, 0.0], [-9.507, 6.799, 0.0], [0.0, 0.0, 48.0]], "symbols": "Te Al Te Al Te Ag Te Ag Te Al Te Al Te Ag Te Ag Te Al Te Al Te Ag Te Ag Te Al Te Al Te Ag Te Ag Te Al Te Al Te Ag Te Ag Te Al Te Al Te Ag Te Ag Te Al Te Al Te Ag Te Ag Te Al Te Al Te Ag Te Ag Te Al Te Al Te Ag Te Ag Te Al Te Al Te Ag Te Ag Te Al Te Al Te Ag Te Ag Te Al Te Al Te Ag Te Ag Mg Mg Cu Cu Cu Cu Mg Mg Cu Cu Cu Cu Mg Mg Cu Cu Cu Cu Mg Mg Cu Cu Cu Cu Mg Mg Cu Cu Cu Cu Mg Mg Cu Cu Cu Cu Mg Mg Cu Cu Cu Cu Mg Mg Cu Cu Cu Cu Mg Mg Cu Cu Cu Cu Mg Mg Cu Cu Cu Cu Mg Mg Cu Cu Cu Cu Mg Mg Cu Cu Cu Cu Mg Mg Cu Cu Cu Cu Mg Mg Cu Cu Cu Cu Mg Mg Cu Cu Cu Cu Mg Mg Cu Cu Cu Cu Mg Mg Cu Cu Cu Cu Mg Mg Cu Cu Cu Cu Mg Mg Cu Cu Cu Cu Mg Mg Cu Cu Cu Cu", "substrate_atoms": 96, "positions_from_the_learned_potential_A": [[-1.51, 7.98, 7.44], [-0.42, 9.89, 8.69], [-4.7, 5.38, 8.39], [3.17, 7.31, 9.31], [1.71, 9.44, 10.04], [-6.19, 4.86, 10.69], [-1.74, 6.78, 11.46], [-0.02, 8.86, 12.14], [-4.75, 4.2, 12.98], [-0.0, 13.01, 13.57], [1.71, 8.28, 14.27], [3.17, 10.35, 14.97], [1.58, 12.36, 15.56], [-0.0, 7.69, 16.37], [-1.71, 9.76, 17.08], [-0.0, 11.83, 17.78], [1.58, 7.16, 18.59], [3.17, 9.17, 19.18], [1.71, 11.24, 19.88], [-6.34, 6.51, 20.58], [-1.58, 8.51, 21.17], [-0.0, 10.64, 21.98], [-4.88, 5.91, 22.68], [3.17, 7.98, 23.38], [1.7, 10.16, 24.06], [-6.37, 5.44, 24.79], [-1.53, 7.3, 25.65], [-0.08, 9.46, 25.82], [-4.69, 4.71, 26.77], [-2.48, 5.45, 28.4], [1.39, 9.4, 27.99], [-7.06, 5.3, 28.46], [-7.85, 7.98, 7.44], [2.75, 3.09, 8.69], [-1.53, 12.18, 8.39], [-3.16, 7.31, 9.31], [-4.62, 9.44, 10.04], [6.48, 4.86, 10.69], [-8.07, 6.78, 11.46], [-6.36, 8.86, 12.14], [-1.58, 11.0, 12.98], [3.17, 6.21, 13.57], [-4.62, 8.28, 14.27], [-3.17, 10.35, 14.97], [4.75, 5.56, 15.56], [-6.34, 7.69, 16.37], [1.46, 2.96, 17.08], [3.17, 5.03, 17.78], [-4.75, 7.16, 18.59], [-3.17, 9.17, 19.18], [4.88, 4.44, 19.88], [6.34, 6.51, 20.58], [1.58, 1.72, 21.17], [3.17, 3.84, 21.98], [7.79, 5.91, 22.68], [-3.17, 7.98, 23.38], [-4.78, 10.11, 24.18], [6.21, 5.41, 24.68], [-7.9, 7.39, 25.67], [3.1, 2.72, 26.14], [-1.31, 11.69, 26.28], [-9.43, 6.77, 28.34], [-4.88, 8.77, 28.15], [7.03, 5.07, 28.65], [4.82, 7.98, 7.44], [-3.58, 3.09, 8.69], [1.63, 5.38, 8.39], [0.0, 0.51, 9.31], [-1.45, 2.64, 10.04], [0.15, 4.86, 10.69], [4.6, 6.78, 11.46], [6.32, 8.86, 12.14], [1.58, 4.2, 12.98], [-3.17, 6.21, 13.57], [-1.46, 1.48, 14.27], [-0.0, 3.55, 14.97], [-1.58, 5.56, 15.56], [6.34, 7.69, 16.37], [4.62, 9.76, 17.08], [-3.17, 5.03, 17.78], [7.92, 7.16, 18.59], [-0.0, 2.37, 19.18], [-1.46, 4.44, 19.88], [-0.0, 6.51, 20.58], [4.75, 8.51, 21.17], [-3.17, 3.84, 21.98], [1.46, 5.91, 22.68], [-0.0, 1.18, 23.38], [-1.52, 3.37, 24.11], [0.08, 5.34, 24.86], [4.81, 7.39, 25.68], [-3.15, 2.69, 26.01], [1.69, 4.82, 26.92], [4.62, 6.66, 28.44], [-1.36, 2.46, 27.93], [-0.11, 6.91, 28.41], [2.34, 3.52, 40.56], [-0.03, 1.65, 40.56], [8.29, 5.98, 40.53], [-8.35, 5.98, 40.53], [-0.03, 4.21, 39.5], [-7.16, 7.76, 39.49], [-0.03, 0.03, 38.12], [-7.16, 5.14, 38.12], [1.16, 2.58, 38.16], [-1.22, 2.59, 38.16], [-7.16, 7.68, 36.94], [-0.03, 4.29, 36.94], [2.35, 3.45, 35.7], [-0.03, 1.72, 35.7], [8.29, 5.98, 35.7], [-8.35, 5.99, 35.69], [-0.04, 4.31, 34.42], [-7.18, 7.69, 34.46], [-0.03, 0.05, 33.22], [-7.17, 5.13, 33.25], [1.15, 2.61, 33.22], [-1.22, 2.59, 33.18], [-7.17, 7.73, 31.98], [-0.06, 4.23, 31.84], [2.32, 3.5, 30.71], [-0.0, 1.68, 30.72], [8.3, 5.97, 30.79], [-8.34, 6.05, 30.7], [0.02, 4.3, 29.27], [-6.99, 7.78, 29.5], [-2.41, 10.32, 40.56], [-4.78, 8.44, 40.56], [-5.97, 5.98, 40.53], [-3.59, 5.98, 40.53], [4.72, 4.21, 39.5], [-2.41, 7.76, 39.49], [-4.78, 6.83, 38.12], [-2.41, 5.14, 38.12], [-3.6, 9.38, 38.16], [3.53, 2.59, 38.16], [-2.41, 7.68, 36.94], [4.72, 4.29, 36.94], [-2.41, 10.25, 35.7], [-4.78, 8.52, 35.7], [-5.97, 5.98, 35.7], [-3.6, 5.99, 35.69], [4.72, 4.29, 34.48], [-2.4, 7.68, 34.45], [-4.77, 6.8, 33.29], [-2.39, 5.11, 33.19], [-3.59, 9.39, 33.27], [3.52, 2.59, 33.28], [-2.39, 7.72, 31.97], [4.69, 4.28, 32.03], [-2.39, 10.27, 30.9], [-4.8, 8.5, 30.98], [-5.97, 5.97, 30.86], [-3.6, 6.0, 30.81], [4.74, 4.11, 29.59], [-2.54, 7.87, 29.52], [-2.41, 3.52, 40.56], [4.72, 8.44, 40.56], [3.54, 5.98, 40.53], [5.91, 5.98, 40.53], [-4.78, 4.21, 39.5], [7.1, 7.76, 39.49], [4.72, 6.83, 38.12], [7.1, 5.14, 38.12], [-3.6, 2.58, 38.16], [3.53, 9.38, 38.16], [7.1, 7.68, 36.94], [-4.78, 4.29, 36.94], [-2.41, 3.45, 35.7], [4.72, 8.52, 35.7], [3.53, 5.98, 35.7], [5.91, 5.99, 35.69], [-4.78, 4.29, 34.43], [7.11, 7.69, 34.47], [4.72, 6.83, 33.25], [7.1, 5.16, 33.27], [-3.59, 2.57, 33.23], [3.54, 9.37, 33.22], [7.09, 7.68, 31.99], [-4.76, 4.19, 31.89], [-2.41, 3.49, 30.65], [4.71, 8.46, 30.75], [3.52, 5.94, 30.75], [5.88, 5.96, 30.78], [-4.79, 4.3, 29.46], [7.02, 7.71, 29.55], [2.34, 10.32, 40.56], [-0.03, 8.44, 40.56], [-1.22, 5.98, 40.53], [1.16, 5.98, 40.53], [-0.03, 11.01, 39.5], [2.35, 7.76, 39.49], [-0.03, 6.83, 38.12], [2.35, 5.14, 38.12], [1.16, 9.38, 38.16], [-1.22, 9.38, 38.16], [2.35, 7.68, 36.94], [-0.03, 11.08, 36.94], [2.35, 10.25, 35.7], [-0.03, 8.52, 35.7], [-1.22, 5.98, 35.7], [1.16, 5.99, 35.69], [-0.02, 11.09, 34.46], [2.34, 7.67, 34.45], [-0.04, 6.83, 33.21], [2.33, 5.12, 33.22], [1.16, 9.37, 33.22], [-1.21, 9.4, 33.25], [2.33, 7.67, 31.97], [0.01, 11.09, 31.98], [2.37, 10.29, 30.81], [-0.04, 8.51, 30.76], [-1.23, 6.03, 30.66], [1.14, 5.96, 30.72], [-0.02, 11.0, 29.52], [2.38, 7.69, 29.53]], "relaxed_positions_A": [[-1.51, 7.98, 7.44], [-0.42, 9.89, 8.69], [-4.7, 5.38, 8.39], [3.17, 7.31, 9.31], [1.71, 9.44, 10.04], [-6.19, 4.86, 10.69], [-1.74, 6.78, 11.46], [-0.02, 8.86, 12.14], [-4.75, 4.2, 12.98], [0.0, 13.01, 13.57], [1.71, 8.28, 14.27], [3.17, 10.35, 14.97], [1.58, 12.36, 15.56], [0.0, 7.69, 16.37], [-1.71, 9.76, 17.08], [0.0, 11.83, 17.78], [1.58, 7.16, 18.59], [3.17, 9.17, 19.18], [1.71, 11.24, 19.88], [-6.34, 6.51, 20.58], [-1.58, 8.51, 21.17], [0.0, 10.64, 21.98], [-4.88, 5.91, 22.68], [3.17, 7.98, 23.38], [1.7, 10.16, 24.05], [-6.37, 5.44, 24.81], [-1.54, 7.3, 25.63], [-0.07, 9.45, 25.82], [-4.68, 4.71, 26.78], [-2.46, 5.4, 28.44], [1.4, 9.39, 28.0], [-7.06, 5.3, 28.48], [-7.85, 7.98, 7.44], [2.75, 3.09, 8.69], [-1.53, 12.18, 8.39], [-3.16, 7.31, 9.31], [-4.62, 9.44, 10.04], [6.48, 4.86, 10.69], [-8.07, 6.78, 11.46], [-6.36, 8.86, 12.14], [-1.58, 11.0, 12.98], [3.17, 6.21, 13.57], [-4.62, 8.28, 14.27], [-3.17, 10.35, 14.97], [4.75, 5.56, 15.56], [-6.34, 7.69, 16.37], [1.46, 2.96, 17.08], [3.17, 5.03, 17.78], [-4.75, 7.16, 18.59], [-3.17, 9.17, 19.18], [4.88, 4.44, 19.88], [6.34, 6.51, 20.58], [1.58, 1.72, 21.17], [3.17, 3.84, 21.98], [7.79, 5.91, 22.68], [-3.17, 7.98, 23.38], [-4.79, 10.1, 24.18], [6.2, 5.39, 24.69], [-7.9, 7.4, 25.65], [3.09, 2.73, 26.17], [-1.31, 11.69, 26.25], [-9.44, 6.75, 28.37], [-4.9, 8.76, 28.17], [7.07, 5.06, 28.65], [4.82, 7.98, 7.44], [-3.58, 3.09, 8.69], [1.63, 5.38, 8.39], [0.0, 0.51, 9.31], [-1.45, 2.64, 10.04], [0.15, 4.86, 10.69], [4.6, 6.78, 11.46], [6.32, 8.86, 12.14], [1.58, 4.2, 12.98], [-3.17, 6.21, 13.57], [-1.46, 1.48, 14.27], [0.0, 3.55, 14.97], [-1.58, 5.56, 15.56], [6.34, 7.69, 16.37], [4.62, 9.76, 17.08], [-3.17, 5.03, 17.78], [7.92, 7.16, 18.59], [0.0, 2.37, 19.18], [-1.46, 4.44, 19.88], [0.0, 6.51, 20.58], [4.75, 8.51, 21.17], [-3.17, 3.84, 21.98], [1.46, 5.91, 22.68], [0.0, 1.18, 23.38], [-1.53, 3.36, 24.1], [0.06, 5.34, 24.86], [4.79, 7.38, 25.67], [-3.16, 2.67, 26.03], [1.68, 4.85, 26.9], [4.67, 6.66, 28.46], [-1.35, 2.45, 27.93], [-0.12, 6.91, 28.44], [2.35, 3.52, 40.66], [-0.03, 1.64, 40.66], [8.29, 5.98, 40.62], [-8.35, 5.98, 40.62], [-0.03, 4.21, 39.59], [-7.16, 7.75, 39.59], [-0.03, 0.03, 38.22], [-7.16, 5.13, 38.22], [1.16, 2.58, 38.26], [-1.22, 2.58, 38.25], [-7.16, 7.68, 37.04], [-0.03, 4.28, 37.04], [2.35, 3.44, 35.79], [-0.03, 1.72, 35.79], [8.29, 5.98, 35.79], [-8.35, 5.98, 35.79], [-0.04, 4.3, 34.5], [-7.18, 7.68, 34.54], [-0.03, 0.05, 33.28], [-7.17, 5.14, 33.31], [1.15, 2.61, 33.29], [-1.22, 2.58, 33.23], [-7.17, 7.73, 32.03], [-0.05, 4.22, 31.88], [2.33, 3.49, 30.71], [0.01, 1.68, 30.75], [8.31, 5.96, 30.8], [-8.33, 6.04, 30.72], [0.02, 4.3, 29.29], [-7.0, 7.77, 29.53], [-2.41, 10.32, 40.66], [-4.78, 8.44, 40.66], [-5.97, 5.98, 40.62], [-3.59, 5.98, 40.62], [4.72, 4.21, 39.59], [-2.41, 7.75, 39.59], [-4.78, 6.82, 38.22], [-2.41, 5.13, 38.22], [-3.6, 9.38, 38.26], [3.54, 2.58, 38.25], [-2.41, 7.68, 37.04], [4.72, 4.28, 37.04], [-2.41, 10.24, 35.79], [-4.78, 8.52, 35.79], [-5.97, 5.98, 35.79], [-3.59, 5.98, 35.79], [4.72, 4.29, 34.57], [-2.39, 7.67, 34.53], [-4.77, 6.81, 33.35], [-2.38, 5.11, 33.25], [-3.59, 9.39, 33.33], [3.53, 2.59, 33.34], [-2.39, 7.72, 32.03], [4.7, 4.27, 32.06], [-2.38, 10.26, 30.92], [-4.79, 8.5, 31.02], [-5.97, 5.97, 30.89], [-3.59, 5.98, 30.84], [4.78, 4.11, 29.58], [-2.5, 7.84, 29.57], [-2.41, 3.52, 40.66], [4.72, 8.44, 40.66], [3.54, 5.98, 40.62], [5.91, 5.98, 40.62], [-4.78, 4.21, 39.59], [7.1, 7.75, 39.59], [4.72, 6.82, 38.22], [7.1, 5.13, 38.22], [-3.6, 2.58, 38.26], [3.54, 9.38, 38.25], [7.1, 7.68, 37.04], [-4.78, 4.28, 37.04], [-2.41, 3.44, 35.79], [4.72, 8.52, 35.79], [3.54, 5.98, 35.79], [5.91, 5.98, 35.79], [-4.78, 4.29, 34.48], [7.12, 7.69, 34.55], [4.73, 6.83, 33.3], [7.1, 5.15, 33.33], [-3.58, 2.57, 33.28], [3.54, 9.36, 33.27], [7.1, 7.67, 32.01], [-4.76, 4.19, 31.93], [-2.4, 3.48, 30.68], [4.72, 8.46, 30.76], [3.53, 5.94, 30.76], [5.89, 5.95, 30.79], [-4.79, 4.31, 29.48], [7.04, 7.69, 29.55], [2.35, 10.32, 40.66], [-0.03, 8.44, 40.66], [-1.22, 5.98, 40.62], [1.16, 5.98, 40.62], [-0.03, 11.01, 39.59], [2.35, 7.75, 39.59], [-0.03, 6.82, 38.22], [2.35, 5.13, 38.22], [1.16, 9.38, 38.26], [-1.22, 9.38, 38.25], [2.35, 7.68, 37.04], [-0.03, 11.08, 37.04], [2.35, 10.24, 35.79], [-0.03, 8.52, 35.79], [-1.22, 5.98, 35.79], [1.16, 5.98, 35.79], [-0.01, 11.08, 34.54], [2.34, 7.67, 34.53], [-0.04, 6.83, 33.27], [2.34, 5.12, 33.27], [1.17, 9.37, 33.27], [-1.2, 9.4, 33.31], [2.34, 7.67, 31.99], [0.02, 11.09, 32.03], [2.37, 10.29, 30.84], [-0.04, 8.51, 30.79], [-1.23, 6.02, 30.7], [1.14, 5.96, 30.74], [0.01, 10.99, 29.53], [2.39, 7.68, 29.54]], "largest_force_eV_per_A": 0.013}, "notes_on_the_results": {"warnings": ["The joined cell has rearranged, moving an atom of Ag in AgAlTe₂ by 2.8 Å, and another search could end elsewhere.", "The crystals have begun to react or mix, and the values include that. These atoms have lost at least half of their shortest bonds to their own crystal, and are bonded to the other: 1 Te of AgAlTe₂ (from Ag to Cu) and 2 Ag of AgAlTe₂ (from Te to Cu).", "Alone, the slab of AgAlTe₂ has rearranged, moving an atom of Ag by 1.3 Å. Its bare levels are that slab's, and the work is measured against it."]}, "run_times": ["structure search with the learned potential PET-MAD and D3 (216 atoms): 702 s on 16 vCPUs (AMD EPYC).", "r²SCAN+rVV10 potentials and edges of a bulk crystal in our DFT code (8 atoms): 5 s on 16 vCPUs (AMD EPYC).", "HSE06 band edges of a bulk crystal in our DFT code (8 atoms): 17 s on 16 vCPUs (AMD EPYC).", "r²SCAN+rVV10 relaxation of a slab in our DFT code, 7 runs (96 to 216 atoms): 87 to 1,631 s each on 16 vCPUs (Intel Xeon).", "r²SCAN+rVV10 single point of a slab in our DFT code, 3 runs (216 atoms): 479 to 629 s each on 60 vCPUs (AMD EPYC, Intel Xeon).", "r²SCAN+rVV10 single point of a slab in our DFT code, 4 runs (96 to 120 atoms): 285 to 524 s each on 16 vCPUs (Intel Xeon)."]}